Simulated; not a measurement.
{"formula": "Pd4SiP", "space_group": "Pnma", "property": "Bader charges", "method": {"name": "r²SCAN, with Bader's analysis of the density", "program": "our DFT code", "known_error": "In our tests on over 100 crystals, our DFT code's and VASP's mean charges of an element differed by 0.01 e in the median, and by about 0.3 e at most, in perchlorates, where our DFT code's match a calculation with all the electrons."}, "notes": ["Sites are numbered by element in the order of the structure's list, and are given only where an element's atoms differ by 0.05 e or more.", "A Bader charge is not an oxidation state: in a salt it's usually smaller, and in an alloy it also counts how the atoms share the space.", "Our own script averages the atoms' charges, and gives any maximum of the density on a bond between two like atoms of a non-metal or metalloid to those atoms.", "Electrons between the atoms, as in an electride, count as an atom's unless the density has a maximum there."], "values": {"mean_charges_e": {"Pd": -0.18, "Si": 0.8, "P": -0.07}, "charges_of_unlike_sites_e": {"Pd1": -0.31, "Pd2": 0.02, "Pd3": -0.19, "Pd4": -0.25}, "mean_basin_volumes_Å3": {"Pd": 15.4, "Si": 10.2, "P": 14.2}}, "structure": {"cell": {"a": 6.393, "b": 3.557, "c": 15.1}, "sites": [["Pd", "4c", 0.0134, 0.25, 0.0733], ["Pd", "4c", 0.0825, 0.25, 0.7849], ["Pd", "4c", 0.0948, 0.25, 0.3425], ["Pd", "4c", 0.1401, 0.25, 0.5447], ["Si", "4c", 0.2542, 0.25, 0.94], ["P", "4c", 0.2361, 0.25, 0.1951]], "relaxed_in": "r²SCAN", "starting_structure": "a guess, made by putting other elements into another crystal's structure, and relaxing or resizing it with learned potentials"}, "ground_state": {"method": "r²SCAN", "program": "our DFT code", "energy_above_hull_meV_per_atom": 10, "magnetic_order": "none"}, "run_times": {"this_property": ["Our DFT code, r²SCAN single point with Bader charges (24 atoms, 294 k-points): 46 s on 16 vCPUs (Intel Xeon)."]}}